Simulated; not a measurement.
{"formula": "LaTiF7", "space_group": "P2_1/c", "property": "orbital make-up of the electronic states", "method": {"name": "r²SCAN, with Löwdin's projections of the states", "program": "our DFT code", "known_error": "In our tests on 61 crystals, our DFT code and VASP agreed within 0.05 eV on a centre and 1 point on a share nine times in ten, but another choice of orbitals often changes a share by 10 to 60% of itself, and typically moves a centre by 0.1 eV, or by 0.3 for an early metal's d and 0.7 for a metal's p."}, "notes": ["Our DFT code projects the states on free atoms' orbitals, made orthogonal by Löwdin's method, and our own script averages over energy, so counts and shares are approximate.", "A shell's centre is the mean energy of the middle 80% of its filled states, over all its element's atoms, and its marks are the means around their 10% and 90% points. Its count includes its share of the bonds, so a formally empty shell has one too.", "What a shell has below the lowest energy that is counted, as in the 2s bands of N, O and F, is left out, so its count can be short.", "Energies are from the valence-band top, and states are counted down to −12 eV. A shell may have gaps between its marks, so its centre is a mean and needn't be a level. Weight in a distant band can pull a mark far out, and the centre too.", "The shares of the highest filled and the lowest empty state are means over any states that are degenerate with them. Those within 0.3 eV can differ, since a flatter band nearby can outweigh that state.", "The rest of the states lies in shells that aren't named, such as most elements' outer s, or in no orbital, as between the atoms. Most metals' empty p shells aren't projected on, so their neighbours' counts and shares take in part of that weight.", "The d shell of La is wide enough to take in part of the neighbours' states, so its weight in the filled states can be too high.", "The f shell of La is empty in the free atom, so its count is mixed in from other states, and its weight in the filled states depends much on the projection.", "The remaining notes are on the crystal's structure and ground state.", "The gap of a halide in r²SCAN is typically 25 to 35% too narrow, by our tests."], "structure": {"cell": {"a": 9.221, "b": 5.577, "c": 12.375, "beta": 118.7}, "sites": [["La", "4e", 0.1891, 0.2399, 0.2631], ["Ti", "4e", 0.2763, 0.7445, 0.0426], ["F", "4e", 0.039, 0.6167, 0.7259], ["F", "4e", 0.046, 0.7352, 0.9504], ["F", "4e", 0.2632, 0.5534, 0.163], ["F", "4e", 0.2692, 0.0152, 0.1287], ["F", "4e", 0.2875, 0.5616, 0.4241], ["F", "4e", 0.2851, 0.0332, 0.4598], ["F", "4e", 0.4932, 0.2359, 0.3655]], "relaxed_in": "r²SCAN", "starting_structure": "a guess, made by putting other elements into another crystal's structure, and relaxing or resizing it with learned potentials"}, "values": {"filled_shells": {"La 5d": {"electrons_per_atom": 0.8, "centre_eV": -2.03, "lower_mark_eV": -3.3, "upper_mark_eV": -0.7}, "La 4f": {"electrons_per_atom": 0.2, "centre_eV": -1.23, "lower_mark_eV": -2.8, "upper_mark_eV": -0.3}, "Ti 3d": {"electrons_per_atom": 1.7, "centre_eV": -2.78, "lower_mark_eV": -3.4, "upper_mark_eV": -2.0}, "F 2p": {"electrons_per_atom": 5.5, "centre_eV": -1.41, "lower_mark_eV": -3.0, "upper_mark_eV": -0.3}}, "shares_within_0.3_eV_of_the_valence_band_top_percent": {"F 2p": 98, "La 5d": 1, "La 4f": 1, "the rest": 1}, "shares_within_0.3_eV_of_the_conduction_band_bottom_percent": {"Ti 3d": 81, "F 2p": 14, "La 5d": 1, "La 4f": 1, "the rest": 2}, "shares_of_the_highest_filled_state_percent": {"F 2p": 98, "the rest": 1}, "shares_of_the_lowest_empty_state_percent": {"Ti 3d": 81, "F 2p": 12, "La 5d": 4, "La 4f": 1, "the rest": 2}}, "ground_state": {"method": "r²SCAN", "program": "our DFT code", "energy_above_hull_meV_per_atom": 0, "magnetic_order": "none"}, "run_times": {"this_property": ["Our DFT code, r²SCAN single point with density of states (36 atoms, 45 k-points, 350-point k-mesh for the density of states): 1.9 min on 16 vCPUs (AMD EPYC)."]}}